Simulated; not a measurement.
{"series": "Wet etching by water, helped by H₃PO₄, with 3 further water molecules: M(OH)₃–M′H₃", "what_changes": "the elements M and M′", "about": "These values are gathered from the members' own records, and the series may have further members that aren't given here. A pair of members is compared in the methods that have both. The methods disagree on it if two put it in opposite orders, each by more than any stated margin, and it's otherwise too close to tell if one is within that margin. Signs are counted likewise. A percentage is null where the mean size is within the margin. Agreement between methods doesn't show that they're right.", "quantities": [{"quantity": "the free-energy barrier at 25 °C, in kJ/mol, as the largest rise from the separate reactants, their complex or an intermediate", "methods_and_checks": ["Each cluster is a free molecule, whose name gives the bond that breaks after a dash, or as atoms 1 and 2 of its SMILES, and one step's rate isn't a film's etch rate. The functionals' values are def2-TZVPD single points by PySCF 2.15.1, in SMD water unless another continuum is named, on B3LYP-D4's structures, which a learned potential proposed, and with B3LYP-D4's vibrations. Any CCSD(T) is Psi4 1.11's DLPNO, with MP2's correction to the basis limit and ωB97M-V's solvation. The separate reactants are the cluster alone, and the etchant with its waters, each at 1 mol/L but for water, which is pure. Every method's barrier is along the path whose top is the lowest found by ωB97M-V, though it may start from a minimum beside that path, and every method's highest free energy is on that same path, which needn't be the lowest by the other methods. These calculations missed their check against measurements. ωB97M-V's barriers are 13 kJ/mol (17%) off on average for molecules in water, and order 49 of 53 clearly different pairs rightly, but its differences are about as far off as the measured ones are large. Against films' etch rates it's 27 kJ/mol (30%) off for Si, Ge and their compounds, and 44 (54%) too low for metals' oxides. It orders only 24 of 35 clear pairs of films rightly, and wrongly makes nitride faster than silica in dilute HF, and Ge slower than Si in H₂O₂.", "Water's own path also runs in such a bath, so a barrier above water's doesn't mean that this etchant slows the step."], "members": [{"member": "Si(OH)₃–SiH₃", "note": "Associative.", "ωB97M-V": 100.8, "PBE0-D3(BJ)": 97.7, "r²SCAN-D4": 95.1, "LC-ωPBE-D3(BJ)": 114.3, "ωB97M-V in C-PCM": 104.3}, {"member": "Si(OH)₃–GeH₃", "note": "Associative.", "ωB97M-V": 89.7, "PBE0-D3(BJ)": 84.9, "r²SCAN-D4": 80.5, "LC-ωPBE-D3(BJ)": 102.3, "ωB97M-V in C-PCM": 86.7}, {"member": "Ge(OH)₃–SiH₃", "note": "Direct.", "ωB97M-V": 182.1, "PBE0-D3(BJ)": 171.9, "r²SCAN-D4": 170.1, "LC-ωPBE-D3(BJ)": 189.8, "ωB97M-V in C-PCM": 191.5}, {"member": "Ge(OH)₃–GeH₃", "note": "Associative.", "ωB97M-V": 162.2, "PBE0-D3(BJ)": 153.9, "r²SCAN-D4": 149.8, "LC-ωPBE-D3(BJ)": 172.1, "ωB97M-V in C-PCM": 170.0}], "agreement": {"margin": 4.0, "all methods": {"on_each_member's_sign": {"agree": 4, "disagree": 0}, "on_each_pair's_order": {"agree": 6, "disagree": 0}}, "PBE0-D3(BJ) against ωB97M-V": {"on_each_member's_sign": {"agree": 4, "disagree": 0}, "on_each_pair's_order": {"agree": 6, "disagree": 0}, "mean_difference": -6.6, "mean_absolute_difference_as_percent_of_the_mean_size": 4.9, "mean_absolute_difference_in_changes_between_members_as_percent_of_their_mean_size": 7.3}, "r²SCAN-D4 against ωB97M-V": {"on_each_member's_sign": {"agree": 4, "disagree": 0}, "on_each_pair's_order": {"agree": 6, "disagree": 0}, "mean_difference": -9.82, "mean_absolute_difference_as_percent_of_the_mean_size": 7.3, "mean_absolute_difference_in_changes_between_members_as_percent_of_their_mean_size": 6.8}, "LC-ωPBE-D3(BJ) against ωB97M-V": {"on_each_member's_sign": {"agree": 4, "disagree": 0}, "on_each_pair's_order": {"agree": 6, "disagree": 0}, "mean_difference": 10.9, "mean_absolute_difference_as_percent_of_the_mean_size": 8.2, "mean_absolute_difference_in_changes_between_members_as_percent_of_their_mean_size": 5.9}, "ωB97M-V in C-PCM against ωB97M-V": {"on_each_member's_sign": {"agree": 4, "disagree": 0}, "on_each_pair's_order": {"agree": 6, "disagree": 0}, "mean_difference": 4.43, "mean_absolute_difference_as_percent_of_the_mean_size": 4.4, "mean_absolute_difference_in_changes_between_members_as_percent_of_their_mean_size": 12.3}}}, {"quantity": "the path's highest free energy above the separate reactants at 25 °C, in kJ/mol", "methods_and_checks": ["Each cluster is a free molecule, whose name gives the bond that breaks after a dash, or as atoms 1 and 2 of its SMILES, and one step's rate isn't a film's etch rate. The functionals' values are def2-TZVPD single points by PySCF 2.15.1, in SMD water unless another continuum is named, on B3LYP-D4's structures, which a learned potential proposed, and with B3LYP-D4's vibrations. Any CCSD(T) is Psi4 1.11's DLPNO, with MP2's correction to the basis limit and ωB97M-V's solvation. The separate reactants are the cluster alone, and the etchant with its waters, each at 1 mol/L but for water, which is pure. Every method's barrier is along the path whose top is the lowest found by ωB97M-V, though it may start from a minimum beside that path, and every method's highest free energy is on that same path, which needn't be the lowest by the other methods. These calculations missed their check against measurements. ωB97M-V's barriers are 13 kJ/mol (17%) off on average for molecules in water, and order 49 of 53 clearly different pairs rightly, but its differences are about as far off as the measured ones are large. Against films' etch rates it's 27 kJ/mol (30%) off for Si, Ge and their compounds, and 44 (54%) too low for metals' oxides. It orders only 24 of 35 clear pairs of films rightly, and wrongly makes nitride faster than silica in dilute HF, and Ge slower than Si in H₂O₂.", "Water's own path also runs in such a bath, so a barrier above water's doesn't mean that this etchant slows the step."], "members": [{"member": "Si(OH)₃–SiH₃", "ωB97M-V": 100.8, "PBE0-D3(BJ)": 97.7, "r²SCAN-D4": 95.1, "LC-ωPBE-D3(BJ)": 114.3, "ωB97M-V in C-PCM": 104.3}, {"member": "Si(OH)₃–GeH₃", "ωB97M-V": 89.7, "PBE0-D3(BJ)": 84.9, "r²SCAN-D4": 80.5, "LC-ωPBE-D3(BJ)": 102.3, "ωB97M-V in C-PCM": 86.7}, {"member": "Ge(OH)₃–SiH₃", "ωB97M-V": 182.1, "PBE0-D3(BJ)": 171.9, "r²SCAN-D4": 170.1, "LC-ωPBE-D3(BJ)": 189.8, "ωB97M-V in C-PCM": 191.5}, {"member": "Ge(OH)₃–GeH₃", "ωB97M-V": 162.2, "PBE0-D3(BJ)": 153.9, "r²SCAN-D4": 149.8, "LC-ωPBE-D3(BJ)": 172.1, "ωB97M-V in C-PCM": 170.0}], "agreement": {"margin": 4.0, "all methods": {"on_each_member's_sign": {"agree": 4, "disagree": 0}, "on_each_pair's_order": {"agree": 6, "disagree": 0}}, "PBE0-D3(BJ) against ωB97M-V": {"on_each_member's_sign": {"agree": 4, "disagree": 0}, "on_each_pair's_order": {"agree": 6, "disagree": 0}, "mean_difference": -6.6, "mean_absolute_difference_as_percent_of_the_mean_size": 4.9, "mean_absolute_difference_in_changes_between_members_as_percent_of_their_mean_size": 7.3}, "r²SCAN-D4 against ωB97M-V": {"on_each_member's_sign": {"agree": 4, "disagree": 0}, "on_each_pair's_order": {"agree": 6, "disagree": 0}, "mean_difference": -9.82, "mean_absolute_difference_as_percent_of_the_mean_size": 7.3, "mean_absolute_difference_in_changes_between_members_as_percent_of_their_mean_size": 6.8}, "LC-ωPBE-D3(BJ) against ωB97M-V": {"on_each_member's_sign": {"agree": 4, "disagree": 0}, "on_each_pair's_order": {"agree": 6, "disagree": 0}, "mean_difference": 10.9, "mean_absolute_difference_as_percent_of_the_mean_size": 8.2, "mean_absolute_difference_in_changes_between_members_as_percent_of_their_mean_size": 5.9}, "ωB97M-V in C-PCM against ωB97M-V": {"on_each_member's_sign": {"agree": 4, "disagree": 0}, "on_each_pair's_order": {"agree": 6, "disagree": 0}, "mean_difference": 4.43, "mean_absolute_difference_as_percent_of_the_mean_size": 4.4, "mean_absolute_difference_in_changes_between_members_as_percent_of_their_mean_size": 12.3}}}]}